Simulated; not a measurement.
{"material": "P6/mmm NbAu₂(10-11) on Pna2₁ ZnGeN₂(120)", "family": "metals on semiconductors and insulators", "design": {"substrate": "ZnGeN2", "film": "NbAu2", "fit": 1}, "method": "One abrupt interface between two stoichiometric slabs in vacuum, at 0 K, with the film strained to the substrate. Indices are on the axes of each space group's standard setting. Each crystal was relaxed beforehand in r²SCAN+rVV10 in VASP. The learned potential PET-MAD ranked its faces and endings, and with D3 chose the arrangement, and but for magnetic metals and some other magnets set the film's thinning and inner displacements and each slab's far face, which DFT holds as they are. r²SCAN+rVV10 in our DFT code (PAW, 480 eV, dipole correction) relaxed up to 6 Å on each side of the interface, and the same atoms of each slab alone, for up to three pairs of endings. The values are those of the pair with the highest work of separation less the cost of its two cuts, which is the potential's less what the bare slabs gain in DFT. Band edges are those of the unstrained bulk crystals in HSE06, plus any spin–orbit shift from r²SCAN in VASP, lined up by the atoms' potentials in each slab's middle, and followed to the interface along any field there.", "check_against_measurements": {"summary": "The barriers were compared with published measurements on 249 pairs, whatever face was measured and with a pair's two barriers related by its measured gap, and were 0.45 eV off for electrons and 0.53 for holes (root mean square), with the largest misses on wide gaps. Their differences between two substrates under one metal beat predicting none, though for electrons only narrowly without the gaps of over 5 eV, but those between two metals on one substrate didn't: they were 0.44 eV off against 0.38, though 70% of those measured at 0.2 eV or more had the right sign. The works were compared with those of 62 pairs, mostly from liquid drops on ceramics or glass and then raised by 28% (the median by which the solid metals' calculated surface energies exceed their liquids' measured surface tensions), and were 0.76 J/m² too high on average, most of all on nitrides, SiC and diamond, and their differences were worse than predicting none (1.04 against 0.54 J/m²). The dipole is unchecked. Where two metals' barriers were calculated to differ by 0.65 eV or more, the measured difference was typically a third of that, so a ranking of metals is the calculation's, and may not hold in real contacts. The 25 electron barriers that were calculated at 0.6 eV or less, with 1.5 eV or more for holes, were 0.5 eV too low on average. About a fifth of the library was added after this comparison: most of its magnets, ordered alloys and semimetals, every crystal of over 24 atoms, and those with Pr, Nd or a noble gas. Eleven electron barriers with those metals, seven of them Cr's, were then 0.77 eV off, or 0.43 without Cr on BN, which was 2.2 eV too low. Three more were stopped unfinished.", "properties": {"electron barrier": {"bar": "missed, with an error in a change of substrate of 0.63 eV, against a bar of 0.40 and 1.31 for predicting no change", "least_change_taken_as_resolved": "0.65 eV"}, "hole barrier": {"bar": "missed, with an error in a change of substrate of 0.80 eV, against a bar of 0.40 and 1.71 for predicting no change", "least_change_taken_as_resolved": "0.8 eV"}}, "failed": {"a barrier's change between two metals on one substrate": "an error of 0.44 eV, against a bar of 0.40 and 0.38 for predicting no change", "work of separation": "an error in a change of 1.04 J/m², against a bar of 0.45 and 0.54 for predicting no change"}}, "known_limit": "Against measurements of liquid metals on crystals with a gap, this method's works of separation did worse than predicting no change. They are those of ideal, clean faces, and can be many times the measured ones, above all on diamond, SiC and nitrides.", "warnings": ["Nothing tests how far the two crystals would react in time, or whether this interface could be grown. Other faces, endings or oxygen contents can give very different values."], "substrate": {"formula": "ZnGeN2", "space_group": "Pna2_1", "lattice_lengths_A": [5.439, 6.42, 5.182], "face": "(120)", "cells_in_the_ending": 1, "outer_planes_before_relaxing": "Zn₂Ge₂N₄, Zn₂Ge₂N₄ at 1.1 Å, Zn₂Ge₂N₄ at 2.9 Å", "on_the_relaxed_bare_face": "each element's outermost atom lies at a depth of 0.0 Å for N, 0.3 Å for Zn and 0.4 Å for Ge", "hse06_gap_eV": 3.26, "r2scan_rvv10_gap_without_spin_orbit_coupling_eV": 2.27, "spin_orbit_coupling_included": true, "bare_ionisation_energy_eV": 6.8, "bare_electron_affinity_eV": 3.53}, "film": {"formula": "NbAu2", "space_group": "P6/mmm", "lattice_lengths_A": [4.65, 4.65, 2.733], "face": "(10-11)", "cells_in_the_ending": 1, "outer_planes_before_relaxing": "Au, Nb at 0.4 Å, Au at 0.8 Å, Au at 2.3 Å", "on_the_relaxed_bare_face": "each element's outermost atom lies at a depth of 0.0 Å for Au and 0.6 Å for Nb", "note": "The lattice lengths are the unstrained crystal's, and the bare levels the strained film's.", "bare_work_function_eV": 4.83}, "fit": "3 cells of NbAu₂(10-11) on 1 of ZnGeN₂(120), with [11-2-3] along [001], in 65.5 Å² and 166 atoms; the film is strained by +1.4% and −5.0% in the plane and +2.4% along its normal", "values": {"electron_barrier_eV": 1.2, "hole_barrier_eV": 2.07, "work_of_separation_J_per_m2": 2.44, "shortest_distance_across_A": 1.95, "interface_dipole_eV": 0.1}, "standard_errors": {}, "definitions": {"electron_barrier_eV": "The substrate's conduction edge less the Fermi level.", "hole_barrier_eV": "The Fermi level less the substrate's valence edge.", "work_of_separation_J_per_m2": "The energy to part the interface into two relaxed slabs, with the film still strained.", "shortest_distance_across_A": "The shortest distance between an atom of the substrate and one of the film.", "interface_dipole_eV": "How far joining raises the film's levels against the substrate's, from where a common vacuum level puts them."}, "search": ["the learned potential PET-MAD, with D3's dispersion, relaxed 32 placings, and has a work of separation of 2.60 J/m² for this one", "ZnGeN₂ ends, before relaxing and in one cell of its face, in Zn₂Ge₂N₄, Zn₂Ge₂N₄ at 1.1 Å, Zn₂Ge₂N₄ at 2.9 Å", "NbAu₂ ends, before relaxing and in one cell of its face, in Au, Nb at 0.4 Å, Au at 0.8 Å, Au at 2.3 Å"], "other_endings": [], "bonding": "shortest distance across 1.95 Å (Nb–N, the film's atom first); contacts within 1.17 times their covalent radii and 0.7 Å of both atoms' shortest: Nb–N 3.1 per nm² at 1.95–2.06 Å, Au–N 1.5 per nm² at 2.25 Å, Au–Ge 1.5 per nm² at 2.47 Å, Au–Zn 4.6 per nm² at 2.52–2.79 Å, Nb–Ge 1.5 per nm² at 2.77 Å, Nb–Zn 1.5 per nm² at 3.21 Å", "structure": {"cell_A": [[5.182, 0.0, 0.0], [0.0, 12.631, 0.0], [0.0, 0.0, 46.08]], "symbols": "N N Ge Ge Zn Zn N N N N Zn Zn Ge Ge N N N N Ge Ge Zn Zn N N N N Zn Zn Ge Ge N N N N Ge Ge Zn Zn N N N N Zn Zn Ge Ge N N N N Ge Ge Zn Zn N N N N Zn Zn Ge Ge N N N N Ge Ge Zn Zn N N N N Zn Zn Ge Ge N N N N Ge Ge Zn Zn N N N N Zn Zn Ge Ge N N N N Ge Ge Zn Zn N N N N Zn Zn Ge Ge N N Au Nb Au Au Nb Au Au Nb Au Au Nb Au Au Nb Au Au Nb Au Au Nb Au Au Nb Au Au Nb Au Au Nb Au Au Nb Au Au Nb Au Au Nb Au Au Nb Au Au Nb Au Au Nb Au Au Nb Au Au Nb Au", "substrate_atoms": 112, "positions_from_the_learned_potential_A": [[3.26, 1.27, 7.04], [3.14, 10.58, 7.1], [5.03, 4.41, 7.52], [4.92, 1.26, 7.46], [5.05, 7.58, 7.47], [4.99, 10.71, 7.39], [3.31, 4.53, 7.27], [3.15, 7.55, 7.33], [0.6, 2.83, 7.92], [0.75, 5.89, 8.0], [2.56, 12.24, 7.87], [2.58, 2.81, 8.0], [2.62, 9.17, 8.06], [2.61, 6.02, 8.09], [0.57, 12.43, 8.15], [0.74, 9.14, 8.23], [3.32, 9.2, 9.84], [3.13, 5.91, 9.9], [5.17, 12.35, 9.96], [5.17, 9.22, 9.95], [5.16, 2.83, 10.06], [5.16, 6.05, 10.02], [3.32, 12.46, 9.97], [3.15, 2.84, 10.05], [0.58, 10.79, 10.76], [0.74, 1.17, 10.83], [2.6, 7.63, 10.86], [2.61, 10.78, 10.85], [2.6, 4.42, 10.88], [2.61, 1.25, 10.87], [0.57, 7.74, 10.91], [0.73, 4.43, 10.98], [3.32, 4.52, 12.58], [3.15, 1.22, 12.66], [5.18, 7.68, 12.69], [5.18, 4.52, 12.69], [0.0, 10.81, 12.7], [0.0, 1.34, 12.71], [3.32, 7.78, 12.74], [3.15, 10.79, 12.83], [0.56, 6.1, 13.51], [0.73, 9.12, 13.6], [2.6, 2.93, 13.63], [2.6, 6.09, 13.64], [2.59, 12.37, 13.65], [2.59, 9.22, 13.65], [0.56, 3.05, 13.68], [0.73, 12.37, 13.76], [3.32, 12.47, 15.35], [3.15, 9.16, 15.43], [5.18, 2.99, 15.45], [5.18, 12.47, 15.46], [0.0, 6.12, 15.47], [0.0, 9.28, 15.48], [3.32, 3.09, 15.51], [3.15, 6.11, 15.6], [0.56, 1.42, 16.27], [0.73, 4.43, 16.36], [2.6, 10.87, 16.39], [2.6, 1.41, 16.4], [2.59, 7.69, 16.41], [2.59, 4.53, 16.41], [0.56, 10.99, 16.44], [0.73, 7.69, 16.52], [3.32, 7.79, 18.11], [3.15, 4.48, 18.19], [5.18, 10.94, 18.22], [5.18, 7.79, 18.22], [0.0, 1.44, 18.23], [0.0, 4.6, 18.24], [3.32, 11.04, 18.27], [3.15, 1.42, 18.36], [0.56, 9.37, 19.04], [0.73, 12.38, 19.13], [2.6, 6.19, 19.16], [2.6, 9.35, 19.16], [2.59, 3.0, 19.18], [2.59, 12.48, 19.18], [0.56, 6.31, 19.2], [0.73, 3.0, 19.29], [3.33, 3.1, 20.87], [3.15, 12.41, 20.96], [0.0, 6.25, 21.0], [0.01, 3.11, 20.98], [5.18, 9.34, 20.99], [5.18, 12.54, 20.99], [3.32, 6.34, 21.04], [3.14, 9.34, 21.1], [0.58, 4.69, 21.82], [0.72, 7.67, 21.97], [2.6, 1.52, 21.88], [2.61, 4.65, 21.93], [2.57, 10.92, 21.89], [2.59, 7.78, 21.93], [0.57, 1.61, 21.91], [0.71, 10.91, 22.01], [3.29, 10.99, 23.59], [3.16, 7.77, 23.72], [0.04, 1.57, 23.69], [5.15, 11.06, 23.7], [0.07, 4.68, 23.82], [0.03, 7.81, 23.91], [3.38, 1.68, 23.76], [3.23, 4.65, 23.87], [0.59, 12.62, 24.43], [0.84, 3.0, 24.52], [2.54, 9.47, 24.75], [2.58, 0.02, 24.46], [2.71, 6.23, 24.67], [2.7, 3.08, 24.83], [0.45, 9.62, 24.81], [0.86, 6.2, 25.03], [3.67, 12.39, 39.04], [2.99, 9.48, 38.39], [0.54, 10.81, 38.37], [2.42, 11.71, 36.66], [1.63, 8.78, 36.28], [4.31, 10.05, 35.87], [1.08, 11.01, 34.36], [3.74, 12.27, 33.95], [2.92, 9.32, 33.52], [4.92, 10.34, 32.07], [2.4, 11.56, 31.59], [1.54, 8.63, 31.12], [3.66, 9.58, 29.77], [1.09, 10.85, 29.26], [3.85, 12.18, 29.08], [2.36, 9.0, 27.4], [1.21, 5.8, 27.02], [2.8, 11.54, 26.7], [1.94, 3.97, 39.04], [1.27, 1.06, 38.39], [3.99, 2.39, 38.37], [0.69, 3.29, 36.66], [5.09, 0.36, 36.28], [2.58, 1.63, 35.87], [4.54, 2.59, 34.36], [2.01, 3.85, 33.95], [1.2, 0.9, 33.52], [3.19, 1.92, 32.07], [0.65, 3.17, 31.66], [5.07, 0.25, 31.31], [1.76, 1.08, 29.64], [4.44, 2.44, 29.31], [1.86, 3.65, 28.94], [0.29, 12.59, 26.89], [5.04, 9.84, 26.69], [0.43, 2.72, 26.76], [0.21, 8.18, 39.04], [4.72, 5.27, 38.39], [2.26, 6.6, 38.37], [4.15, 7.5, 36.66], [3.36, 4.57, 36.28], [0.85, 5.84, 35.87], [2.81, 6.8, 34.36], [0.28, 8.06, 33.95], [4.65, 5.11, 33.52], [1.46, 6.13, 32.07], [4.09, 7.36, 31.62], [3.27, 4.42, 31.19], [0.08, 5.42, 29.74], [2.74, 6.63, 29.33], [0.27, 7.9, 28.71], [3.77, 4.55, 27.35], [3.05, 1.67, 27.18], [3.95, 7.09, 26.64]], "relaxed_positions_A": [[3.26, 1.27, 7.04], [3.14, 10.58, 7.1], [5.03, 4.41, 7.52], [4.92, 1.26, 7.46], [5.05, 7.58, 7.47], [4.99, 10.71, 7.39], [3.31, 4.53, 7.27], [3.15, 7.55, 7.33], [0.6, 2.83, 7.92], [0.75, 5.89, 8.0], [2.56, 12.24, 7.87], [2.58, 2.81, 8.0], [2.62, 9.17, 8.06], [2.61, 6.02, 8.09], [0.57, 12.43, 8.15], [0.74, 9.14, 8.23], [3.32, 9.2, 9.84], [3.13, 5.91, 9.9], [5.17, 12.35, 9.96], [5.17, 9.22, 9.95], [5.16, 2.83, 10.06], [5.16, 6.05, 10.02], [3.32, 12.46, 9.97], [3.15, 2.84, 10.05], [0.58, 10.79, 10.76], [0.74, 1.17, 10.83], [2.6, 7.63, 10.86], [2.61, 10.78, 10.85], [2.6, 4.42, 10.88], [2.61, 1.25, 10.87], [0.57, 7.74, 10.91], [0.73, 4.43, 10.98], [3.32, 4.52, 12.58], [3.15, 1.22, 12.66], [5.18, 7.68, 12.69], [5.18, 4.52, 12.69], [0.0, 10.81, 12.7], [0.0, 1.34, 12.71], [3.32, 7.78, 12.74], [3.15, 10.79, 12.83], [0.56, 6.1, 13.51], [0.73, 9.12, 13.6], [2.6, 2.93, 13.63], [2.6, 6.09, 13.64], [2.59, 12.37, 13.65], [2.59, 9.22, 13.65], [0.56, 3.05, 13.68], [0.73, 12.37, 13.76], [3.32, 12.47, 15.35], [3.15, 9.16, 15.43], [5.18, 2.99, 15.45], [5.18, 12.47, 15.46], [0.0, 6.12, 15.47], [0.0, 9.28, 15.48], [3.32, 3.09, 15.51], [3.15, 6.11, 15.6], [0.56, 1.42, 16.27], [0.73, 4.43, 16.36], [2.6, 10.87, 16.39], [2.6, 1.41, 16.4], [2.59, 7.69, 16.41], [2.59, 4.53, 16.41], [0.56, 10.99, 16.44], [0.73, 7.69, 16.52], [3.32, 7.79, 18.11], [3.15, 4.48, 18.19], [5.18, 10.94, 18.22], [5.18, 7.79, 18.22], [0.0, 1.44, 18.23], [0.0, 4.6, 18.24], [3.32, 11.04, 18.27], [3.15, 1.42, 18.36], [0.56, 9.37, 19.04], [0.73, 12.38, 19.13], [2.6, 6.19, 19.16], [2.6, 9.35, 19.16], [2.59, 3.0, 19.18], [2.59, 12.48, 19.18], [0.56, 6.31, 19.2], [0.73, 3.0, 19.29], [3.34, 3.11, 20.87], [3.15, 12.41, 20.95], [0.01, 6.25, 21.0], [0.02, 3.11, 20.99], [5.18, 9.34, 21.0], [5.18, 12.54, 20.99], [3.33, 6.35, 21.04], [3.14, 9.34, 21.1], [0.59, 4.68, 21.82], [0.73, 7.67, 21.96], [2.62, 1.52, 21.9], [2.62, 4.65, 21.94], [2.57, 10.92, 21.9], [2.6, 7.78, 21.94], [0.59, 1.61, 21.91], [0.71, 10.91, 22.01], [3.29, 10.99, 23.59], [3.17, 7.79, 23.72], [0.08, 1.57, 23.7], [5.15, 11.06, 23.7], [0.1, 4.69, 23.84], [0.04, 7.79, 23.91], [3.41, 1.68, 23.76], [3.26, 4.67, 23.87], [0.62, 12.61, 24.44], [0.87, 2.99, 24.54], [2.57, 9.47, 24.81], [2.61, 0.02, 24.5], [2.74, 6.25, 24.68], [2.74, 3.1, 24.82], [0.42, 9.63, 24.82], [0.9, 6.19, 25.01], [3.61, 12.36, 39.06], [2.93, 9.45, 38.41], [0.48, 10.77, 38.39], [2.36, 11.68, 36.68], [1.57, 8.75, 36.3], [4.25, 10.02, 35.9], [1.02, 10.97, 34.38], [3.67, 12.24, 33.98], [2.86, 9.29, 33.54], [4.85, 10.31, 32.09], [2.36, 11.56, 31.65], [1.5, 8.61, 31.17], [3.58, 9.59, 29.79], [1.04, 10.86, 29.38], [3.78, 12.18, 29.07], [2.26, 8.95, 27.46], [1.19, 5.89, 27.02], [2.72, 11.48, 26.73], [1.88, 3.94, 39.06], [1.21, 1.03, 38.41], [3.93, 2.35, 38.39], [0.63, 3.26, 36.68], [5.03, 0.33, 36.3], [2.52, 1.6, 35.9], [4.48, 2.55, 34.38], [1.95, 3.81, 33.98], [1.13, 0.87, 33.54], [3.13, 1.89, 32.09], [0.61, 3.16, 31.7], [5.02, 0.23, 31.31], [1.72, 1.1, 29.66], [4.38, 2.44, 29.31], [1.81, 3.66, 28.94], [0.2, 12.6, 26.85], [5.02, 9.84, 26.67], [0.4, 2.75, 26.73], [0.15, 8.15, 39.06], [4.66, 5.24, 38.41], [2.2, 6.56, 38.39], [4.08, 7.47, 36.68], [3.3, 4.54, 36.3], [0.79, 5.81, 35.9], [2.75, 6.76, 34.38], [0.22, 8.02, 33.98], [4.59, 5.08, 33.54], [1.4, 6.1, 32.09], [4.06, 7.36, 31.68], [3.22, 4.39, 31.21], [0.02, 5.4, 29.75], [2.69, 6.63, 29.42], [0.19, 7.9, 28.81], [3.72, 4.57, 27.35], [3.04, 1.71, 27.2], [3.93, 7.12, 26.67]], "largest_force_eV_per_A": 0.047}, "run_times": ["structure search with the learned potential PET-MAD and D3 (166 atoms): 483 s on 16 vCPUs (Intel Xeon).", "r²SCAN+rVV10 potentials and edges of a bulk crystal in our DFT code (16 atoms): 10 s on 16 vCPUs (AMD EPYC).", "HSE06 band edges of a bulk crystal in our DFT code (16 atoms): 16 s on 16 vCPUs (AMD EPYC).", "r²SCAN+rVV10 relaxation of a slab in our DFT code, 3 runs (54 to 166 atoms): 185 to 898 s each on 16 vCPUs (Intel Xeon).", "r²SCAN+rVV10 single point of a slab in our DFT code (166 atoms): 610 s on 60 vCPUs (Intel Xeon).", "r²SCAN+rVV10 single point of a slab in our DFT code, 2 runs (54 to 112 atoms): 111 to 337 s each on 16 vCPUs (Intel Xeon)."]}